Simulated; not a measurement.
{"series": "Wet etching by HF with acetic acid, with 3 further water molecules: Si(OSiH₃)₂R–OSiH₃", "what_changes": "the group R on the centre", "about": "These values are gathered from the members' own records, and the series may have further members that aren't given here. A pair of members is compared in the methods that have both. The methods disagree on it if two put it in opposite orders, each by more than any stated margin, and it's otherwise too close to tell if one is within that margin. Signs are counted likewise. A percentage is null where the mean size is within the margin. Agreement between methods doesn't show that they're right.", "quantities": [{"quantity": "the free-energy barrier at 25 °C, in kJ/mol, as the largest rise from the separate reactants, their complex or an intermediate", "methods_and_checks": ["Each cluster is a free molecule, whose name gives the bond that breaks after a dash, or as atoms 1 and 2 of its SMILES, and one step's rate isn't a film's etch rate. The functionals' values are def2-TZVPD single points by PySCF 2.15.1, in SMD water unless another continuum is named, on B3LYP-D4's structures, which a learned potential proposed, and with B3LYP-D4's vibrations. Any CCSD(T) is Psi4 1.11's DLPNO, with MP2's correction to the basis limit and ωB97M-V's solvation. The separate reactants are the cluster alone, and the etchant with its waters, each at 1 mol/L but for water, which is pure. Every method's barrier is along the path whose top is the lowest found by ωB97M-V, though it may start from a minimum beside that path, and every method's highest free energy is on that same path, which needn't be the lowest by the other methods. These calculations missed their check against measurements. ωB97M-V's barriers are 13 kJ/mol (17%) off on average for molecules in water, and order 49 of 53 clearly different pairs rightly, but its differences are about as far off as the measured ones are large. Against films' etch rates it's 27 kJ/mol (30%) off for Si, Ge and their compounds, and 44 (54%) too low for metals' oxides. It orders only 24 of 35 clear pairs of films rightly, and wrongly makes nitride faster than silica in dilute HF, and Ge slower than Si in H₂O₂.", "The etchant's parts start together, and the cost of bringing them together from a dilute bath is left out."], "members": [{"member": "Si(OSiH₃)₂(OH)–OSiH₃", "note": "Associative. Its zero leaves out the coming together of C₂H₄O₂ and HF from a dilute bath, whose free energy is +5 kJ/mol by ωB97M-V at 1 mol/L, from three waters round each.", "ωB97M-V": 50.1, "PBE0-D3(BJ)": 54.5, "r²SCAN-D4": 42.5, "LC-ωPBE-D3(BJ)": 55.3, "ωB97M-V in C-PCM": 59.7}, {"member": "Si(OSiH₃)₂F–OSiH₃", "note": "Associative. Its zero leaves out the coming together of C₂H₄O₂ and HF from a dilute bath, whose free energy is +5 kJ/mol by ωB97M-V at 1 mol/L, from three waters round each.", "ωB97M-V": 44.0, "PBE0-D3(BJ)": 52.3, "r²SCAN-D4": 42.1, "LC-ωPBE-D3(BJ)": 47.8, "ωB97M-V in C-PCM": 58.2}, {"member": "Si(OSiH₃)₂(CH₃)–OSiH₃", "note": "Associative. Its zero leaves out the coming together of C₂H₄O₂ and HF from a dilute bath, whose free energy is +5 kJ/mol by ωB97M-V at 1 mol/L, from three waters round each.", "ωB97M-V": 71.5, "PBE0-D3(BJ)": 76.7, "r²SCAN-D4": 66.4, "LC-ωPBE-D3(BJ)": 73.9, "ωB97M-V in C-PCM": 82.1}], "agreement": {"margin": 4.0, "all methods": {"on_each_member's_sign": {"agree": 3, "disagree": 0}, "on_each_pair's_order": {"agree": 2, "disagree": 0, "too_close_to_tell": 1}}, "PBE0-D3(BJ) against ωB97M-V": {"on_each_member's_sign": {"agree": 3, "disagree": 0}, "on_each_pair's_order": {"agree": 2, "disagree": 0, "too_close_to_tell": 1}, "mean_difference": 5.97, "mean_absolute_difference_as_percent_of_the_mean_size": 10.8, "mean_absolute_difference_in_changes_between_members_as_percent_of_their_mean_size": 14.2}, "r²SCAN-D4 against ωB97M-V": {"on_each_member's_sign": {"agree": 3, "disagree": 0}, "on_each_pair's_order": {"agree": 2, "disagree": 0, "too_close_to_tell": 1}, "mean_difference": -4.87, "mean_absolute_difference_as_percent_of_the_mean_size": 8.8, "mean_absolute_difference_in_changes_between_members_as_percent_of_their_mean_size": 20.7}, "LC-ωPBE-D3(BJ) against ωB97M-V": {"on_each_member's_sign": {"agree": 3, "disagree": 0}, "on_each_pair's_order": {"agree": 3, "disagree": 0}, "mean_difference": 3.8, "mean_absolute_difference_as_percent_of_the_mean_size": 6.9, "mean_absolute_difference_in_changes_between_members_as_percent_of_their_mean_size": 10.2}, "ωB97M-V in C-PCM against ωB97M-V": {"on_each_member's_sign": {"agree": 3, "disagree": 0}, "on_each_pair's_order": {"agree": 2, "disagree": 0, "too_close_to_tell": 1}, "mean_difference": 11.5, "mean_absolute_difference_as_percent_of_the_mean_size": 20.8, "mean_absolute_difference_in_changes_between_members_as_percent_of_their_mean_size": 16.7}}}, {"quantity": "the path's highest free energy above the separate reactants at 25 °C, in kJ/mol", "methods_and_checks": ["Each cluster is a free molecule, whose name gives the bond that breaks after a dash, or as atoms 1 and 2 of its SMILES, and one step's rate isn't a film's etch rate. The functionals' values are def2-TZVPD single points by PySCF 2.15.1, in SMD water unless another continuum is named, on B3LYP-D4's structures, which a learned potential proposed, and with B3LYP-D4's vibrations. Any CCSD(T) is Psi4 1.11's DLPNO, with MP2's correction to the basis limit and ωB97M-V's solvation. The separate reactants are the cluster alone, and the etchant with its waters, each at 1 mol/L but for water, which is pure. Every method's barrier is along the path whose top is the lowest found by ωB97M-V, though it may start from a minimum beside that path, and every method's highest free energy is on that same path, which needn't be the lowest by the other methods. These calculations missed their check against measurements. ωB97M-V's barriers are 13 kJ/mol (17%) off on average for molecules in water, and order 49 of 53 clearly different pairs rightly, but its differences are about as far off as the measured ones are large. Against films' etch rates it's 27 kJ/mol (30%) off for Si, Ge and their compounds, and 44 (54%) too low for metals' oxides. It orders only 24 of 35 clear pairs of films rightly, and wrongly makes nitride faster than silica in dilute HF, and Ge slower than Si in H₂O₂.", "The etchant's parts start together, and the cost of bringing them together from a dilute bath is left out."], "members": [{"member": "Si(OSiH₃)₂(OH)–OSiH₃", "ωB97M-V": 50.1, "PBE0-D3(BJ)": 54.5, "r²SCAN-D4": 42.5, "LC-ωPBE-D3(BJ)": 55.3, "ωB97M-V in C-PCM": 59.7}, {"member": "Si(OSiH₃)₂F–OSiH₃", "ωB97M-V": 44.0, "PBE0-D3(BJ)": 52.3, "r²SCAN-D4": 42.1, "LC-ωPBE-D3(BJ)": 47.8, "ωB97M-V in C-PCM": 58.2}, {"member": "Si(OSiH₃)₂(CH₃)–OSiH₃", "ωB97M-V": 71.5, "PBE0-D3(BJ)": 76.7, "r²SCAN-D4": 66.4, "LC-ωPBE-D3(BJ)": 73.9, "ωB97M-V in C-PCM": 82.1}], "agreement": {"margin": 4.0, "all methods": {"on_each_member's_sign": {"agree": 3, "disagree": 0}, "on_each_pair's_order": {"agree": 2, "disagree": 0, "too_close_to_tell": 1}}, "PBE0-D3(BJ) against ωB97M-V": {"on_each_member's_sign": {"agree": 3, "disagree": 0}, "on_each_pair's_order": {"agree": 2, "disagree": 0, "too_close_to_tell": 1}, "mean_difference": 5.97, "mean_absolute_difference_as_percent_of_the_mean_size": 10.8, "mean_absolute_difference_in_changes_between_members_as_percent_of_their_mean_size": 14.2}, "r²SCAN-D4 against ωB97M-V": {"on_each_member's_sign": {"agree": 3, "disagree": 0}, "on_each_pair's_order": {"agree": 2, "disagree": 0, "too_close_to_tell": 1}, "mean_difference": -4.87, "mean_absolute_difference_as_percent_of_the_mean_size": 8.8, "mean_absolute_difference_in_changes_between_members_as_percent_of_their_mean_size": 20.7}, "LC-ωPBE-D3(BJ) against ωB97M-V": {"on_each_member's_sign": {"agree": 3, "disagree": 0}, "on_each_pair's_order": {"agree": 3, "disagree": 0}, "mean_difference": 3.8, "mean_absolute_difference_as_percent_of_the_mean_size": 6.9, "mean_absolute_difference_in_changes_between_members_as_percent_of_their_mean_size": 10.2}, "ωB97M-V in C-PCM against ωB97M-V": {"on_each_member's_sign": {"agree": 3, "disagree": 0}, "on_each_pair's_order": {"agree": 2, "disagree": 0, "too_close_to_tell": 1}, "mean_difference": 11.5, "mean_absolute_difference_as_percent_of_the_mean_size": 20.8, "mean_absolute_difference_in_changes_between_members_as_percent_of_their_mean_size": 16.7}}}]}